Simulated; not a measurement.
{"formula": "Rb2ZnSi2O6", "space_group": "C222_1", "property": "elastic stiffness", "method": {"name": "r²SCAN, from the stresses under strains of about 1% with the atoms relaxed, at 0 K", "program": "dft", "known_error": "In our tests of r²SCAN on semiconductors and insulators without moments, the bulk modulus was typically 6% from the measured one (167 crystals), and the shear modulus 4%, mostly too high (57)."}, "notes": ["The constants are the independent ones, in Voigt's notation, with x along a and y in the plane of a and b.", "The first three moduli are a polycrystal's, as Hill's means of Reuss's and Voigt's bounds, and they give the sound speeds and the Debye temperature. The hydrostatic bulk modulus is a single crystal's, in the limit of zero pressure. The minimum conductivity is Cahill's estimate of what vibrations alone would carry in the same solid fully disordered, at high temperature, and isn't the crystal's.", "An elastically stable crystal can still have unstable vibrations.", "The remaining notes are on the crystal's structure and ground state.", "The gap in r²SCAN is typically 20 to 30% too narrow, by our tests."], "structure": {"cell": {"a": 6.571, "b": 9.616, "c": 10.51}, "sites": [["Rb", "8c", 0.1107, 0.172, 0.4211], ["Zn", "4b", 0, 0.8121, 0.25], ["Si", "8c", 0.1493, 0.4787, 0.6381], ["O", "4a", 0.4746, 0, 0], ["O", "4b", 0, 0.4574, 0.25], ["O", "8c", 0.1467, 0.0707, 0.8679], ["O", "8c", 0.1868, 0.3154, 0.6619]], "relaxed_in": "r²SCAN", "starting_structure": "a guess, made by putting other elements into another crystal's structure, and relaxing or resizing it with learned potentials"}, "values": {"bulk_modulus_GPa": 58.5, "shear_modulus_GPa": 34.5, "young_modulus_GPa": 86.5, "poisson_ratio": 0.25, "elastically_stable": true, "elastic_constants_GPa": {"C11": 63.1, "C12": 37.3, "C13": 41.3, "C22": 113, "C23": 36.5, "C33": 156, "C44": 36.3, "C55": 41.7, "C66": 31.7}, "density_g_per_cm3": 3.89, "hydrostatic_bulk_modulus_GPa": 54.5, "bulk_modulus_bounds_GPa": [54.5, 62.5], "shear_modulus_bounds_GPa": [32.6, 36.4], "universal_anisotropy_index": 0.73, "bulk_over_shear_modulus": 1.69, "young_moduli_along_x_y_z_GPa": [44.9, 89.6, 128], "linear_compressibilities_along_x_y_z_per_TPa": [11.9, 4.2, 2.28], "longitudinal_sound_speed_km_per_s": 5.19, "transverse_sound_speed_km_per_s": 2.98, "mean_sound_speed_km_per_s": 3.31, "debye_temperature_K": 399, "minimum_lattice_thermal_conductivity_W_per_m_K": 1.0}, "ground_state": {"method": "r²SCAN", "program": "dft", "energy_above_hull_meV_per_atom": 0, "magnetic_order": "none"}, "run_times": {"this_property": ["r²SCAN relaxation in a fixed cell for the elastic constants, 7 runs (22 atoms, 75 k-points): from 10 s (2 steps) to 56 s (5 steps) on 16 vCPUs (Intel Xeon), summing to 3.6 min."]}}